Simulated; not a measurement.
{"material": "Pm-3m NdHg(100) on P4₁2₁2 TeO₂(100)", "family": "metals on semiconductors and insulators", "design": {"substrate": "TeO2", "film": "NdHg", "fit": 1}, "method": "One abrupt interface between two stoichiometric slabs in vacuum, at 0 K, with the film strained to the substrate. Indices are on the axes of each space group's standard setting. Each crystal was relaxed beforehand in r²SCAN+rVV10 in VASP. The learned potential PET-MAD ranked its faces and endings, and with D3 chose the arrangement, and but for magnetic metals and some other magnets set the film's thinning and inner displacements and each slab's far face, which DFT holds as they are. r²SCAN+rVV10 in our DFT code (PAW, 480 eV, dipole correction) relaxed up to 6 Å on each side of the interface, and the same atoms of each slab alone, for up to three pairs of endings. The values are those of the pair with the highest work of separation less the cost of its two cuts, which is the potential's less what the bare slabs gain in DFT. Band edges are those of the unstrained bulk crystals in HSE06, plus any spin–orbit shift from r²SCAN in VASP, lined up by the atoms' potentials in each slab's middle, and followed to the interface along any field there.", "check_against_measurements": {"summary": "The barriers were compared with published measurements on 249 pairs, whatever face was measured and with a pair's two barriers related by its measured gap, and were 0.45 eV off for electrons and 0.53 for holes (root mean square), with the largest misses on wide gaps. Their differences between two substrates under one metal beat predicting none, though for electrons only narrowly without the gaps of over 5 eV, but those between two metals on one substrate didn't: they were 0.44 eV off against 0.38, though 70% of those measured at 0.2 eV or more had the right sign. The works were compared with those of 62 pairs, mostly from liquid drops on ceramics or glass and then raised by 28% (the median by which the solid metals' calculated surface energies exceed their liquids' measured surface tensions), and were 0.76 J/m² too high on average, most of all on nitrides, SiC and diamond, and their differences were worse than predicting none (1.04 against 0.54 J/m²). The dipole is unchecked. Where two metals' barriers were calculated to differ by 0.65 eV or more, the measured difference was typically a third of that, so a ranking of metals is the calculation's, and may not hold in real contacts. The 25 electron barriers that were calculated at 0.6 eV or less, with 1.5 eV or more for holes, were 0.5 eV too low on average. About a fifth of the library was added after this comparison: most of its magnets, ordered alloys and semimetals, every crystal of over 24 atoms, and those with Pr, Nd or a noble gas. Eleven electron barriers with those metals, seven of them Cr's, were then 0.77 eV off, or 0.43 without Cr on BN, which was 2.2 eV too low. Three more were stopped unfinished.", "properties": {"electron barrier": {"bar": "missed, with an error in a change of substrate of 0.63 eV, against a bar of 0.40 and 1.31 for predicting no change", "least_change_taken_as_resolved": "0.65 eV"}, "hole barrier": {"bar": "missed, with an error in a change of substrate of 0.80 eV, against a bar of 0.40 and 1.71 for predicting no change", "least_change_taken_as_resolved": "0.8 eV"}}, "failed": {"a barrier's change between two metals on one substrate": "an error of 0.44 eV, against a bar of 0.40 and 0.38 for predicting no change", "work of separation": "an error in a change of 1.04 J/m², against a bar of 0.45 and 0.54 for predicting no change"}}, "known_limit": "Against measurements of liquid metals on crystals with a gap, this method's works of separation did worse than predicting no change. They are those of ideal, clean faces, and can be many times the measured ones, above all on diamond, SiC and nitrides.", "warnings": ["The 4f electrons of Nd are held in the core, as for a trivalent atom, by pslibrary's PAW files with an added f projector that was set by agreement with VASP.", "Nothing tests how far the two crystals would react in time, or whether this interface could be grown. Other faces, endings or oxygen contents can give very different values."], "caution": "Some of these results are doubtful; see the notes after them.", "substrate": {"formula": "TeO2", "space_group": "P4_12_12", "lattice_lengths_A": [4.776, 4.776, 7.6], "face": "(100)", "cells_in_the_ending": 1, "outer_planes_before_relaxing": "Te, O at 0.5 Å, O₂ at 1.1 Å, O at 1.6 Å (the cut goes through a plane of Te₂, and leaves it partly filled, with Te)", "on_the_relaxed_bare_face": "each element's outermost atom lies at a depth of 0.0 Å for Te and 0.2 Å for O", "hse06_gap_eV": 4.13, "r2scan_rvv10_gap_without_spin_orbit_coupling_eV": 3.46, "spin_orbit_coupling_included": true, "bare_ionisation_energy_eV": 6.54, "bare_electron_affinity_eV": 2.41}, "film": {"formula": "NdHg", "space_group": "Pm-3m", "lattice_lengths_A": [3.8, 3.8, 3.8], "face": "(100)", "cells_in_the_ending": 1, "outer_planes_before_relaxing": "Hg, Nd at 1.9 Å", "on_the_relaxed_bare_face": "each element's outermost atom lies at a depth of 0.0 Å for Hg and 1.5 Å for Nd", "note": "The lattice lengths are the unstrained crystal's, and the bare levels the strained film's.", "bare_work_function_eV": 4.21}, "fit": "10 cells of NdHg(100) on 4 of TeO₂(100), with [010] along [001], in 145.2 Å² and 272 atoms; the film is strained by +0.5% and +0.0% in the plane and −0.5% along its normal", "values": {"electron_barrier_eV": 1.85, "hole_barrier_eV": 2.28, "work_of_separation_J_per_m2": 1.24, "shortest_distance_across_A": 2.2, "interface_dipole_eV": -0.05}, "standard_errors": {}, "definitions": {"electron_barrier_eV": "The substrate's conduction edge less the Fermi level.", "hole_barrier_eV": "The Fermi level less the substrate's valence edge.", "work_of_separation_J_per_m2": "The energy to part the interface into two relaxed slabs, with the film still strained.", "shortest_distance_across_A": "The shortest distance between an atom of the substrate and one of the film.", "interface_dipole_eV": "How far joining raises the film's levels against the substrate's, from where a common vacuum level puts them."}, "search": ["the learned potential PET-MAD, with D3's dispersion, relaxed 32 placings of 2 pairs of endings, and has a work of separation of 0.67 J/m² for this one", "TeO₂ ends, before relaxing and in one cell of its face, in Te, O at 0.5 Å, O₂ at 1.1 Å, O at 1.6 Å (the cut goes through a plane of Te₂, and leaves it partly filled, with Te)", "NdHg ends, before relaxing and in one cell of its face, in Hg, Nd at 1.9 Å", "the potential has no spin, and was given La in place of Nd"], "other_endings": [], "bonding": "shortest distance across 2.20 Å (Hg–O, the film's atom first); contacts within 1.17 times their covalent radii and 0.7 Å of both atoms' shortest: Hg–O 1.4 per nm² at 2.20–2.30 Å, Nd–O 2.8 per nm² at 2.22–2.40 Å, Nd–Te 3.4 per nm² at 3.00–3.34 Å, Hg–Te 1.4 per nm² at 3.08–3.15 Å", "structure": {"cell_A": [[0.0, 7.6, 0.0], [-19.104, 0.0, 0.0], [0.0, 0.0, 48.0]], "symbols": "Te O O O O Te Te O O O O Te Te O O O O Te Te O O O O Te Te O O O O Te Te O O O O Te Te O O O O Te Te O O O O Te Te O O O O Te Te O O O O Te Te O O O O Te Te O O O O Te Te O O O O Te Te O O O O Te Te O O O O Te Te O O O O Te Te O O O O Te Te O O O O Te Te O O O O Te Te O O O O Te Te O O O O Te Te O O O O Te Te O O O O Te Te O O O O Te Te O O O O Te Te O O O O Te Te O O O O Te Te O O O O Te Te O O O O Te Te O O O O Te Te O O O O Te Te O O O O Te Nd Hg Nd Hg Nd Hg Nd Hg Nd Hg Nd Hg Nd Hg Nd Hg Nd Hg Nd Hg Nd Hg Nd Hg Nd Hg Nd Hg Nd Hg Nd Hg Nd Hg Nd Hg Nd Hg Nd Hg Nd Hg Nd Hg Nd Hg Nd Hg Nd Hg Nd Hg Nd Hg Nd Hg Nd Hg Nd Hg Nd Hg Nd Hg Nd Hg Nd Hg Nd Hg Nd Hg Nd Hg Nd Hg Nd Hg Nd Hg", "substrate_atoms": 192, "positions_from_the_learned_potential_A": [[-9.65, 7.51, 7.0], [-11.15, 6.4, 7.18], [-12.68, 4.14, 7.97], [-10.27, 1.51, 7.74], [-13.44, 6.99, 8.56], [-12.09, 5.55, 8.96], [-11.85, 2.03, 9.21], [-10.7, 3.41, 9.8], [-13.6, 5.25, 10.39], [-11.21, 0.58, 10.3], [-13.09, 2.41, 10.86], [-14.21, 3.82, 11.46], [-9.68, 0.01, 11.62], [-10.81, 6.19, 12.17], [-12.6, 4.29, 12.72], [-10.21, 1.41, 12.8], [-13.17, 7.11, 13.3], [-12.05, 5.7, 13.85], [-11.83, 1.9, 14.06], [-10.71, 3.31, 14.61], [-13.67, 5.21, 15.11], [-11.28, 0.49, 15.19], [-13.1, 2.39, 15.69], [-14.22, 3.8, 16.23], [-9.66, 0.0, 16.45], [-10.78, 6.19, 17.0], [-12.6, 4.29, 17.5], [-10.21, 1.41, 17.57], [-13.17, 7.11, 18.07], [-12.05, 5.7, 18.62], [-11.83, 1.9, 18.84], [-10.71, 3.31, 19.39], [-13.67, 5.21, 19.89], [-11.28, 0.49, 19.96], [-13.1, 2.38, 20.52], [-14.22, 3.82, 21.05], [-9.61, 0.01, 21.17], [-10.71, 6.21, 21.84], [-12.61, 4.38, 22.29], [-10.13, 1.44, 22.3], [-13.11, 7.24, 22.79], [-12.04, 5.79, 23.43], [-11.77, 1.81, 23.57], [-10.58, 3.31, 24.09], [-13.73, 5.34, 24.68], [-11.2, 0.54, 24.79], [-13.04, 2.45, 25.12], [-14.24, 3.81, 25.7], [-4.88, 7.51, 7.0], [-6.37, 6.4, 7.18], [-7.9, 4.14, 7.97], [-5.49, 1.51, 7.74], [-8.67, 6.99, 8.56], [-7.31, 5.55, 8.96], [-7.08, 2.03, 9.21], [-5.93, 3.41, 9.8], [-8.83, 5.25, 10.39], [-6.43, 0.58, 10.3], [-8.31, 2.41, 10.86], [-9.44, 3.82, 11.46], [-4.91, 0.01, 11.62], [-6.03, 6.19, 12.17], [-7.82, 4.29, 12.72], [-5.43, 1.41, 12.8], [-8.4, 7.11, 13.3], [-7.27, 5.7, 13.85], [-7.05, 1.9, 14.06], [-5.93, 3.31, 14.61], [-8.9, 5.21, 15.11], [-6.51, 0.49, 15.19], [-8.32, 2.39, 15.69], [-9.44, 3.8, 16.23], [-4.88, 0.0, 16.45], [-6.01, 6.19, 17.0], [-7.82, 4.29, 17.5], [-5.43, 1.41, 17.57], [-8.4, 7.11, 18.07], [-7.27, 5.7, 18.62], [-7.05, 1.9, 18.84], [-5.93, 3.31, 19.39], [-8.9, 5.21, 19.89], [-6.51, 0.49, 19.96], [-8.28, 2.4, 20.5], [-9.44, 3.8, 21.04], [-4.88, 0.01, 21.17], [-5.87, 6.18, 21.9], [-7.84, 4.37, 22.33], [-5.45, 1.44, 22.25], [-8.27, 7.25, 22.77], [-7.31, 5.79, 23.47], [-6.93, 1.89, 23.64], [-5.5, 3.17, 24.03], [-9.02, 5.44, 24.71], [-6.41, 0.52, 24.78], [-7.91, 2.87, 25.33], [-9.52, 3.85, 25.68], [-0.1, 7.51, 7.0], [-1.59, 6.4, 7.18], [-3.12, 4.14, 7.97], [-0.72, 1.51, 7.74], [-3.89, 6.99, 8.56], [-2.53, 5.55, 8.96], [-2.3, 2.03, 9.21], [-1.15, 3.41, 9.8], [-4.05, 5.25, 10.39], [-1.66, 0.58, 10.3], [-3.53, 2.41, 10.86], [-4.66, 3.82, 11.46], [-0.13, 0.01, 11.62], [-1.26, 6.19, 12.17], [-3.04, 4.29, 12.72], [-0.66, 1.41, 12.8], [-3.62, 7.11, 13.3], [-2.5, 5.7, 13.85], [-2.28, 1.9, 14.06], [-1.16, 3.31, 14.61], [-4.12, 5.21, 15.11], [-1.73, 0.49, 15.19], [-3.54, 2.39, 15.69], [-4.67, 3.8, 16.23], [-0.11, 0.0, 16.45], [-1.23, 6.19, 17.0], [-3.04, 4.29, 17.5], [-0.66, 1.41, 17.57], [-3.62, 7.11, 18.07], [-2.5, 5.7, 18.62], [-2.28, 1.9, 18.84], [-1.16, 3.31, 19.39], [-4.12, 5.21, 19.89], [-1.73, 0.49, 19.96], [-3.49, 2.41, 20.53], [-4.68, 3.8, 21.04], [-0.14, 7.56, 21.2], [-1.09, 6.13, 21.91], [-3.12, 4.4, 22.38], [-0.8, 1.34, 22.37], [-3.42, 7.37, 22.83], [-2.67, 5.8, 23.56], [-2.16, 1.77, 23.74], [-0.65, 3.02, 24.16], [-4.27, 5.56, 24.76], [-1.74, 0.5, 25.01], [-3.22, 3.17, 25.81], [-5.01, 4.03, 25.81], [-14.43, 7.51, 7.0], [-15.92, 6.4, 7.18], [-17.45, 4.14, 7.97], [-15.04, 1.51, 7.74], [-18.22, 6.99, 8.56], [-16.86, 5.55, 8.96], [-16.63, 2.03, 9.21], [-15.48, 3.41, 9.8], [-18.38, 5.25, 10.39], [-15.98, 0.58, 10.3], [-17.86, 2.41, 10.86], [-18.99, 3.82, 11.46], [-14.46, 0.01, 11.62], [-15.59, 6.19, 12.17], [-17.37, 4.29, 12.72], [-14.98, 1.41, 12.8], [-17.95, 7.11, 13.3], [-16.82, 5.7, 13.85], [-16.61, 1.9, 14.06], [-15.48, 3.31, 14.61], [-18.45, 5.21, 15.11], [-16.06, 0.49, 15.19], [-17.87, 2.39, 15.69], [-18.99, 3.8, 16.23], [-14.44, 0.0, 16.45], [-15.56, 6.19, 17.0], [-17.37, 4.29, 17.5], [-14.98, 1.41, 17.57], [-17.95, 7.11, 18.07], [-16.82, 5.7, 18.62], [-16.61, 1.9, 18.84], [-15.48, 3.31, 19.39], [-18.45, 5.21, 19.89], [-16.06, 0.49, 19.96], [-17.83, 2.4, 20.57], [-19.01, 3.82, 21.05], [-14.44, 0.01, 21.19], [-15.47, 6.14, 21.78], [-17.46, 4.44, 22.37], [-15.09, 1.38, 22.42], [-17.69, 7.38, 22.75], [-16.79, 5.84, 23.45], [-16.62, 1.8, 23.6], [-15.61, 3.36, 24.32], [-18.41, 5.65, 24.75], [-16.19, 0.61, 24.94], [-18.02, 3.34, 26.34], [-0.36, 4.33, 25.59], [-10.22, 7.47, 41.0], [-8.3, 1.78, 39.2], [-10.22, 7.48, 37.08], [-8.31, 1.78, 35.12], [-10.22, 7.48, 33.23], [-8.31, 2.06, 31.14], [-10.33, 7.52, 29.52], [-8.5, 1.39, 27.49], [-6.4, 7.47, 41.0], [-4.48, 1.78, 39.2], [-6.4, 7.48, 37.08], [-4.49, 1.78, 35.12], [-6.4, 7.48, 33.23], [-4.53, 2.17, 31.04], [-6.37, 7.56, 29.62], [-5.42, 1.05, 26.85], [-2.57, 7.47, 41.0], [-0.66, 1.78, 39.2], [-2.58, 7.48, 37.08], [-0.67, 1.78, 35.12], [-2.58, 7.48, 33.23], [-0.6, 2.13, 31.09], [-2.53, 7.49, 30.1], [-0.62, 0.78, 27.2], [-17.86, 7.47, 41.0], [-15.95, 1.78, 39.2], [-17.86, 7.48, 37.08], [-15.95, 1.78, 35.12], [-17.86, 7.48, 33.23], [-15.95, 1.98, 31.17], [-17.79, 7.45, 29.59], [-15.74, 1.29, 27.18], [-14.04, 7.47, 41.0], [-12.13, 1.78, 39.2], [-14.04, 7.48, 37.08], [-12.13, 1.78, 35.12], [-14.04, 7.48, 33.23], [-12.14, 2.01, 31.19], [-14.0, 7.48, 29.47], [-11.95, 1.35, 27.14], [-10.22, 3.67, 41.0], [-8.3, 5.58, 39.2], [-10.22, 3.68, 37.08], [-8.31, 5.58, 35.12], [-10.22, 3.68, 33.23], [-8.29, 5.37, 31.14], [-10.23, 3.74, 28.85], [-8.23, 6.05, 27.47], [-6.4, 3.67, 41.0], [-4.48, 5.58, 39.2], [-6.4, 3.68, 37.08], [-4.49, 5.58, 35.12], [-6.4, 3.68, 33.23], [-4.59, 5.28, 31.11], [-6.41, 3.74, 28.63], [-4.09, 6.11, 27.81], [-2.57, 3.67, 41.0], [-0.66, 5.58, 39.2], [-2.58, 3.68, 37.08], [-0.67, 5.58, 35.12], [-2.58, 3.68, 33.23], [-0.56, 5.26, 31.2], [-2.95, 3.06, 28.1], [-1.04, 5.63, 28.18], [-17.86, 3.67, 41.0], [-15.95, 5.58, 39.2], [-17.86, 3.68, 37.08], [-15.95, 5.58, 35.12], [-17.86, 3.68, 33.23], [-15.93, 5.28, 31.08], [-17.88, 3.45, 28.6], [-15.99, 5.88, 27.42], [-14.04, 3.67, 41.0], [-12.13, 5.58, 39.2], [-14.04, 3.68, 37.08], [-12.13, 5.58, 35.12], [-14.04, 3.68, 33.23], [-12.15, 5.33, 31.14], [-14.05, 3.58, 28.87], [-12.14, 5.78, 27.36]], "relaxed_positions_A": [[-9.65, 7.51, 7.0], [-11.15, 6.4, 7.18], [-12.68, 4.14, 7.97], [-10.27, 1.51, 7.74], [-13.44, 6.99, 8.56], [-12.09, 5.55, 8.96], [-11.85, 2.03, 9.21], [-10.7, 3.41, 9.8], [-13.6, 5.25, 10.39], [-11.21, 0.58, 10.3], [-13.09, 2.41, 10.86], [-14.21, 3.82, 11.46], [-9.68, 0.01, 11.62], [-10.81, 6.19, 12.17], [-12.6, 4.29, 12.72], [-10.21, 1.41, 12.8], [-13.17, 7.11, 13.3], [-12.05, 5.7, 13.85], [-11.83, 1.9, 14.06], [-10.71, 3.31, 14.61], [-13.67, 5.21, 15.11], [-11.28, 0.49, 15.19], [-13.1, 2.39, 15.69], [-14.22, 3.8, 16.23], [-9.66, 0.0, 16.45], [-10.78, 6.19, 17.0], [-12.6, 4.29, 17.5], [-10.21, 1.41, 17.57], [-13.17, 7.11, 18.07], [-12.05, 5.7, 18.62], [-11.83, 1.9, 18.84], [-10.71, 3.31, 19.39], [-13.67, 5.21, 19.89], [-11.28, 0.49, 19.96], [-13.15, 2.34, 20.5], [-14.22, 3.8, 21.02], [-9.69, -0.03, 21.24], [-10.9, 6.19, 21.76], [-12.65, 4.26, 22.32], [-10.28, 1.39, 22.34], [-13.27, 7.04, 22.89], [-12.05, 5.68, 23.4], [-11.91, 1.68, 23.6], [-10.78, 3.19, 24.19], [-13.61, 5.07, 24.85], [-11.27, 0.37, 24.73], [-13.1, 2.17, 25.29], [-14.23, 3.61, 25.86], [-4.88, 7.51, 7.0], [-6.37, 6.4, 7.18], [-7.9, 4.14, 7.97], [-5.49, 1.51, 7.74], [-8.67, 6.99, 8.56], [-7.31, 5.55, 8.96], [-7.08, 2.03, 9.21], [-5.93, 3.41, 9.8], [-8.83, 5.25, 10.39], [-6.43, 0.58, 10.3], [-8.31, 2.41, 10.86], [-9.44, 3.82, 11.46], [-4.91, 0.01, 11.62], [-6.03, 6.19, 12.17], [-7.82, 4.29, 12.72], [-5.43, 1.41, 12.8], [-8.4, 7.11, 13.3], [-7.27, 5.7, 13.85], [-7.05, 1.9, 14.06], [-5.93, 3.31, 14.61], [-8.9, 5.21, 15.11], [-6.51, 0.49, 15.19], [-8.32, 2.39, 15.69], [-9.44, 3.8, 16.23], [-4.88, 0.0, 16.45], [-6.01, 6.19, 17.0], [-7.82, 4.29, 17.5], [-5.43, 1.41, 17.57], [-8.4, 7.11, 18.07], [-7.27, 5.7, 18.62], [-7.05, 1.9, 18.84], [-5.93, 3.31, 19.39], [-8.9, 5.21, 19.89], [-6.51, 0.49, 19.96], [-8.28, 2.37, 20.49], [-9.32, 3.83, 21.11], [-4.87, 0.14, 21.2], [-5.99, 6.32, 21.9], [-7.81, 4.38, 22.3], [-5.52, 1.57, 22.23], [-8.58, 7.02, 22.86], [-7.16, 5.92, 23.45], [-7.07, 1.83, 23.63], [-5.86, 2.96, 24.42], [-8.98, 4.93, 25.25], [-6.64, 0.18, 24.46], [-8.43, 2.07, 25.39], [-9.74, 3.36, 25.83], [-0.1, 7.51, 7.0], [-1.59, 6.4, 7.18], [-3.12, 4.14, 7.97], [-0.72, 1.51, 7.74], [-3.89, 6.99, 8.56], [-2.53, 5.55, 8.96], [-2.3, 2.03, 9.21], [-1.15, 3.41, 9.8], [-4.05, 5.25, 10.39], [-1.66, 0.58, 10.3], [-3.53, 2.41, 10.86], [-4.66, 3.82, 11.46], [-0.13, 0.01, 11.62], [-1.26, 6.19, 12.17], [-3.04, 4.29, 12.72], [-0.66, 1.41, 12.8], [-3.62, 7.11, 13.3], [-2.5, 5.7, 13.85], [-2.28, 1.9, 14.06], [-1.16, 3.31, 14.61], [-4.12, 5.21, 15.11], [-1.73, 0.49, 15.19], [-3.54, 2.39, 15.69], [-4.67, 3.8, 16.23], [-0.11, 0.0, 16.45], [-1.23, 6.19, 17.0], [-3.04, 4.29, 17.5], [-0.66, 1.41, 17.57], [-3.62, 7.11, 18.07], [-2.5, 5.7, 18.62], [-2.28, 1.9, 18.84], [-1.16, 3.31, 19.39], [-4.12, 5.21, 19.89], [-1.73, 0.49, 19.96], [-3.53, 2.42, 20.55], [-4.71, 3.83, 21.04], [-0.12, 7.48, 21.23], [-1.09, 6.1, 21.93], [-3.21, 4.44, 22.4], [-0.64, 1.34, 22.35], [-3.52, 7.44, 22.74], [-3.11, 5.84, 23.68], [-2.03, 2.08, 23.55], [-0.38, 3.18, 23.94], [-4.75, 5.65, 24.5], [-1.73, 0.78, 24.87], [-2.49, 3.4, 25.27], [-4.9, 0.73, 27.41], [-14.43, 7.51, 7.0], [-15.92, 6.4, 7.18], [-17.45, 4.14, 7.97], [-15.04, 1.51, 7.74], [-18.22, 6.99, 8.56], [-16.86, 5.55, 8.96], [-16.63, 2.03, 9.21], [-15.48, 3.41, 9.8], [-18.38, 5.25, 10.39], [-15.98, 0.58, 10.3], [-17.86, 2.41, 10.86], [-18.99, 3.82, 11.46], [-14.46, 0.01, 11.62], [-15.59, 6.19, 12.17], [-17.37, 4.29, 12.72], [-14.98, 1.41, 12.8], [-17.95, 7.11, 13.3], [-16.82, 5.7, 13.85], [-16.61, 1.9, 14.06], [-15.48, 3.31, 14.61], [-18.45, 5.21, 15.11], [-16.06, 0.49, 15.19], [-17.87, 2.39, 15.69], [-18.99, 3.8, 16.23], [-14.44, 0.0, 16.45], [-15.56, 6.19, 17.0], [-17.37, 4.29, 17.5], [-14.98, 1.41, 17.57], [-17.95, 7.11, 18.07], [-16.82, 5.7, 18.62], [-16.61, 1.9, 18.84], [-15.48, 3.31, 19.39], [-18.45, 5.21, 19.89], [-16.06, 0.49, 19.96], [-17.82, 2.41, 20.5], [-18.97, 3.82, 21.04], [-14.45, -0.05, 21.18], [-15.56, 6.12, 21.64], [-17.37, 4.34, 22.33], [-15.09, 1.28, 22.44], [-17.76, 7.17, 22.92], [-16.67, 5.7, 23.42], [-16.58, 1.72, 23.65], [-15.52, 3.21, 24.33], [-17.81, 5.01, 25.02], [-16.22, 0.55, 25.02], [-19.28, 3.34, 26.83], [-0.54, 4.53, 25.32], [-10.21, 7.26, 40.95], [-8.3, 1.56, 39.15], [-10.21, 7.26, 37.03], [-8.3, 1.56, 35.07], [-10.21, 7.26, 33.18], [-8.22, 1.76, 31.11], [-10.27, 7.11, 29.47], [-8.4, 0.25, 26.97], [-6.39, 7.26, 40.95], [-4.48, 1.56, 39.15], [-6.39, 7.26, 37.03], [-4.48, 1.56, 35.07], [-6.39, 7.26, 33.18], [-4.59, 1.52, 31.59], [-6.58, 7.11, 29.56], [-5.54, -3.44, 26.23], [-2.57, 7.26, 40.95], [-0.65, 1.56, 39.15], [-2.57, 7.26, 37.03], [-0.66, 1.56, 35.07], [-2.57, 7.26, 33.18], [-0.4, 1.57, 31.31], [-2.63, 7.47, 29.71], [-0.48, -0.93, 27.64], [-17.85, 7.26, 40.95], [-15.94, 1.56, 39.15], [-17.85, 7.26, 37.03], [-15.94, 1.56, 35.07], [-17.85, 7.26, 33.18], [-15.9, 1.79, 31.33], [-17.45, 7.32, 29.64], [-15.62, 0.92, 27.21], [-14.03, 7.26, 40.95], [-12.12, 1.56, 39.15], [-14.03, 7.26, 37.03], [-12.12, 1.56, 35.07], [-14.03, 7.26, 33.18], [-12.19, 1.77, 31.2], [-13.84, 7.29, 29.49], [-11.89, 0.66, 27.05], [-10.21, 3.46, 40.95], [-8.3, 5.36, 39.15], [-10.21, 3.46, 37.03], [-8.3, 5.36, 35.07], [-10.21, 3.46, 33.18], [-8.37, 5.08, 31.25], [-10.29, 3.13, 29.06], [-7.99, 4.95, 27.8], [-6.39, 3.46, 40.95], [-4.48, 5.36, 39.15], [-6.39, 3.46, 37.03], [-4.48, 5.36, 35.07], [-6.39, 3.46, 33.18], [-4.51, 5.35, 31.33], [-5.68, 3.25, 29.19], [-3.32, 5.19, 27.78], [-2.57, 3.46, 40.95], [-0.65, 5.36, 39.15], [-2.57, 3.46, 37.03], [-0.66, 5.36, 35.07], [-2.57, 3.46, 33.18], [-0.61, 5.39, 31.28], [-2.06, 1.87, 26.81], [-2.48, 3.2, 29.91], [-17.85, 3.46, 40.95], [-15.94, 5.36, 39.15], [-17.85, 3.46, 37.03], [-15.94, 5.36, 35.07], [-17.85, 3.46, 33.18], [-15.92, 5.14, 31.25], [-18.43, 3.57, 28.95], [-16.33, 5.5, 27.43], [-14.03, 3.46, 40.95], [-12.12, 5.36, 39.15], [-14.03, 3.46, 37.03], [-12.12, 5.36, 35.07], [-14.03, 3.46, 33.18], [-12.11, 5.07, 31.15], [-14.46, 3.41, 28.98], [-12.16, 5.22, 27.67]], "largest_force_eV_per_A": 0.29}, "notes_on_the_results": {"warnings": ["TeO₂'s bare levels, and so the dipole, are those of its partly filled plane, and may be far from a real surface's. So may the line-up, where the crystals hardly bond.", "The joined cell has rearranged, moving an atom of Te in TeO₂ by 3.5 Å and an atom of Hg in NdHg by 5.3 Å, and another search could end elsewhere.", "The crystals have begun to react or mix, and the values include that. These atoms have lost at least half of their shortest bonds to their own crystal, and are bonded to the other: 1 O of TeO₂ (from Te to Hg), 1 Te of TeO₂ (from O to Nd), 1 O of TeO₂ (from Te to Nd) and 1 Hg of NdHg (from Nd to O).", "In the joined cell, through much of the slab of NdHg, some distances between neighbours have changed by about 0.5 Å beyond any strain, so it may no longer have the structure that is named.", "Relaxation hadn't settled in the joined cell (0.29 eV/Å)."]}, "run_times": ["structure search with the learned potential PET-MAD and D3 (272 atoms): 1,305 s on 16 vCPUs (AMD EPYC).", "r²SCAN+rVV10 potentials and edges of a bulk crystal in our DFT code (12 atoms): 5 s on 16 vCPUs (AMD EPYC).", "HSE06 band edges of a bulk crystal in our DFT code (12 atoms): 10 s on 16 vCPUs (AMD EPYC).", "r²SCAN+rVV10 relaxation of a slab in our DFT code, 4 runs (192 to 272 atoms): 292 to 4,093 s each on 16 vCPUs (AMD EPYC).", "r²SCAN+rVV10 single point of a slab in our DFT code (272 atoms): 995 s on 60 vCPUs (Intel Xeon).", "r²SCAN+rVV10 single point of a slab in our DFT code (192 atoms): 262 s on 16 vCPUs (Intel Xeon).", "r²SCAN+rVV10 relaxation of a slab in our DFT code (80 atoms): 1,034 s on 16 vCPUs (AMD EPYC).", "r²SCAN+rVV10 single point of a slab in our DFT code (80 atoms): 595 s on 16 vCPUs (AMD EPYC)."]}